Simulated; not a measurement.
{"formula": "Zr2MnSi2", "space_group": "C2/m", "property": "magnetic ground state among collinear orders", "method": {"name": "r²SCAN", "program": "dft", "known_error": "On metals of V to Ni other than oxides and halides in our tests, it told rightly whether a magnet has a net moment or is an antiferromagnet in 82 of 96, made strong magnets' net moments 14% too large on average, and gave moments to 13 of 22 that have no magnetic order. Its competing phases and elements may have used any of our builds. Put on one zero, their energies agreed within 0.13 meV per atom in nine of ten, but about one magnetic run in fifty ended in another state."}, "notes": ["The moments are spins alone, and a site's is that within a sphere whose radius is about 0.4 of its atom's shortest bond.", "A label such as Zr1 counts that element's sites, in the structure's order.", "Plain r²SCAN's moments in the antiferromagnetic metals that we tested were about right where the measured ones are large, but 1 to 2 μB too high where those are about 2 μB or less. Plain r²SCAN also gives moments, small or large, to many metals that have no magnetic order."], "caution": "Some of these results are doubtful; see the notes after them.", "structure": {"cell": {"a": 10.364, "b": 3.857, "c": 9.598, "beta": 118.75}, "sites": [["Zr", "4i", 0.0073, 0, 0.177], ["Zr", "4i", 0.1925, 0, 0.6063], ["Mn", "4i", 0.2791, 0, 0.1278], ["Si", "4i", 0.3683, 0, 0.9331], ["Si", "4i", 0.4827, 0, 0.6158]], "relaxed_in": "r²SCAN", "starting_structure": "a guess, made by putting other elements into another crystal's structure, and relaxing or resizing it with learned potentials"}, "values": {"magnetic_order": "antiferromagnetic", "kind_of_order_is_decided_in_this_method": true, "net_moment_μB_per_formula_unit": 0.0, "site_moments_μB": {"Zr1": [0.05, -0.05], "Zr2": [0.14, -0.14], "Mn": [2.89, -2.89], "Si1": [0.03, -0.03]}, "list_of_orders": [{"order": "spins opposed in none of the Mn–Mn pairs at 2.94 Å, all at 5.12 Å and none at 6.38 Å", "energy_meV_per_magnetic_atom": -16.2}, {"order": "the ground state's order (spins opposed in none of the Mn–Mn pairs at 2.94 Å, all at 5.12 Å and all at 6.38 Å)", "energy_meV_per_magnetic_atom": -11.5}, {"order": "parallel spins", "energy_meV_per_magnetic_atom": 0}, {"order": "spins opposed in none of the Mn–Mn pairs at 2.94 Å, none at 5.12 Å and all at 6.38 Å", "energy_meV_per_magnetic_atom": 8.5}, {"order": "spins opposed in all of the Mn–Mn pairs at 2.94 Å, all at 5.12 Å and all at 6.38 Å", "energy_meV_per_magnetic_atom": 10.5}]}, "ground_state": {"method": "r²SCAN", "program": "dft", "energy_above_hull_meV_per_atom": 45}, "notes_on_the_results": {"notes": ["By their coarse meshes of k-points, the list's energies can be several meV off.", "Spins are parallel out to 3.86 Å, and opposed in all of the Mn–Mn pairs at 5.08 Å and in all at 5.53 Å. The spins form alternating (100) layers, 4.5 Å apart.", "This is the lowest state found from 13 collinear starts. The list's distances and energies, per Mn, are from rougher runs with fewer k-points, on the structure relaxed from parallel spins. With the two compared states relaxed and with the full k-points, this state lies 21 meV per Mn below parallel spins. The order that is lowest in the list ends 1.2 meV per Mn above this one. The list leaves out further states, from +10.5 up."]}}